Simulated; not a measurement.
{"series": "Pairs of F on a site of O with a defect on a site of Hf in polar orthorhombic HfO2, at the charge +1", "what_changes": "the partner", "about": "These values are gathered from the members' own records, and the series may have further members that aren't given here. A pair of members is compared in the methods that have both. The methods disagree on it if two put it in opposite orders, each by more than any stated margin, and it's otherwise too close to tell if one is within that margin. Signs are counted likewise. A percentage is null where the mean size is within the margin. Agreement between methods doesn't show that they're right.", "quantities": [{"quantity": "the relaxation volume with the Fermi level tied to the conduction band's edge, in Å³", "methods_and_checks": ["Plane-wave PAW DFT, from supercells' stresses, with each method on its own lattice. Against measurements, and as a share of their mean size, HSE06 missed the volumes of 12 dopants in Si, Ge, GaAs and diamond by 20% on average, the pressure shifts of 16 levels in Si, Ge, GaAs and InP by 19%, and the traceless dipoles of 6 defects in Si and diamond by 26%, with every clear sign right. Most of those levels' shifts are largely the band's own. No other host was checked, and so no oxide or nitride."], "members": [{"member": "Si on a site of Hf", "HSE06": 6.2, "DD-r²SCAN": 6.0, "r²SCAN": 6.3}, {"member": "Ti on a site of Hf", "HSE06": -2.2, "DD-r²SCAN": -2.2, "r²SCAN": -1.9}, {"member": "Y on a site of Hf", "HSE06": 8.8, "DD-r²SCAN": 9.1, "r²SCAN": 9.1}, {"member": "Zr on a site of Hf", "HSE06": 2.5, "DD-r²SCAN": 2.7, "r²SCAN": 2.9}], "agreement": {"margin": 0.7, "all methods": {"on_each_member's_sign": {"agree": 4, "disagree": 0}, "on_each_pair's_order": {"agree": 6, "disagree": 0}}, "DD-r²SCAN against HSE06": {"on_each_member's_sign": {"agree": 4, "disagree": 0}, "on_each_pair's_order": {"agree": 6, "disagree": 0}, "mean_difference": 0.075, "mean_absolute_difference_as_percent_of_the_mean_size": 3.6, "mean_absolute_difference_in_changes_between_members_as_percent_of_their_mean_size": 4.6}, "r²SCAN against HSE06": {"on_each_member's_sign": {"agree": 4, "disagree": 0}, "on_each_pair's_order": {"agree": 6, "disagree": 0}, "mean_difference": 0.275, "mean_absolute_difference_as_percent_of_the_mean_size": 5.6, "mean_absolute_difference_in_changes_between_members_as_percent_of_their_mean_size": 2.5}}}]}